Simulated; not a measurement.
{"formula": "Ag3AsO4", "space_group": "C2/c", "property": "Seebeck coefficient against doping and temperature", "of": {"carriers": "electrons"}, "method": {"name": "Boltzmann equation at a constant relaxation time, on r²SCAN's bands with spin–orbit coupling", "program": "The DFT code and BoltzTraP2 26.3.1", "known_error": "In our tests on 18 doped crystals with gaps under 1 eV in r²SCAN, it missed 76 measured coefficients by 24 μV/K in the median, and nine in ten by under 100. Our checks add no k-points between the lines that a note describes, so a value can occasionally be off by several times what they show, above all where many bands cross near an edge, as in a supercell."}, "notes": ["The undoped values hang on the gap, and the coefficient above all on the assumption that electrons and holes have the same relaxation time. At 300 K they hold only for a perfect crystal, since a real one's defects can outnumber so few carriers.", "Each mass is that of one parabolic band with as many electrons and the same conductivity or Seebeck coefficient. Those are of the electrons alone, and count the undoped crystal's own among them.", "The values without an axis are for grains of all orientations side by side. In so low a symmetry the axes are the conductivity's principal ones, which are found anew at each doping and temperature.", "While one sign of carrier conducts, the coefficient depends on how the relaxation time changes with energy, and not on its length. The second set of values has scattering in proportion to the density of states, which in doped crystals missed measurements by more, nearly always falling short, and sometimes had the wrong sign.", "The highest power factor is sought among the dopings of 10¹⁷ to 10²¹ per cm³ that give the coefficient the carriers' own sign, and leave the Fermi level within 0.5 eV of the gap.", "Doping only moves the Fermi level in the static crystal's bands, which is crude at 10²¹ per cm³. Phonon drag and polarons are left out, and whether the crystal can be so doped or so heated isn't calculated.", "The remaining notes are on the crystal's structure and ground state.", "r²SCAN puts Cu's and Ag's filled d levels too high, so such a compound's gap is typically 0.8 to 1.5 eV too narrow, and can close."], "caution": "Some of these results are doubtful; see the notes after them.", "structure": {"cell": {"a": 10.14, "b": 4.985, "c": 10.296, "beta": 115.47}, "sites": [["Ag", "4a", 0, 0, 0], ["Ag", "8f", 0.2348, 0.4473, 0.0924], ["As", "4e", 0, 0.5202, 0.25], ["O", "8f", 0.0897, 0.3252, 0.3973], ["O", "8f", 0.1214, 0.2841, 0.7195]], "relaxed_in": "r²SCAN", "starting_structure": "a guess, made by putting other elements into another crystal's structure, and relaxing or resizing it with learned potentials"}, "values": {"net_doping_per_cm3": [1e+18, 1e+19, 1e+20, 1e+21], "seebeck_coefficient_microvolt_per_K": {"300 K": [-419, -227, -74, null], "600 K": [-261, -284, -131, null], "900 K": [-199, -213, -168, null]}, "seebeck_coefficient_with_scattering_by_density_of_states_microvolt_per_K": {"300 K": [-379, -190, -52, null], "600 K": [-337, -261, -99, null], "900 K": [-248, -234, -133, null]}, "seebeck_coefficient_by_axis_microvolt_per_K": {"best conducting": {"300 K": [-416, -224, null, null], "600 K": [-269, -282, -127, null], "900 K": [-202, -213, -163, null]}, "second": {"300 K": [-421, -229, -75, null], "600 K": [-254, -285, -133, null], "900 K": [-194, -210, -170, null]}, "third": {"300 K": [null, null, -78, null], "600 K": [-252, -289, -137, null], "900 K": [-199, -215, -175, null]}}, "conductivity_over_relaxation_time_1e18_per_ohm_m_s": {"300 K": [0.056, 0.56, 5.5, null], "600 K": [0.26, 0.62, 5.5, null], "900 K": [1.3, 1.6, 5.6, null]}, "conductivity_over_relaxation_time_by_axis_1e18_per_ohm_m_s": {"best conducting": {"300 K": [0.09, 0.9, 8.5, null], "600 K": [0.4, 0.97, 8.4, null], "900 K": [2.0, 2.4, 8.4, null]}, "second": {"300 K": [0.049, 0.49, 5.0, null], "600 K": [0.23, 0.56, 5.0, null], "900 K": [1.2, 1.4, 5.1, null]}, "third": {"300 K": [null, null, 3.1, null], "600 K": [0.14, 0.34, 3.1, null], "900 K": [0.76, 0.89, 3.2, null]}}, "undoped_seebeck_coefficient_microvolt_per_K": {"300 K": -388, "600 K": -239, "900 K": -196}, "undoped_seebeck_coefficient_with_scattering_by_density_of_states_microvolt_per_K": {"300 K": -639, "600 K": -346, "900 K": -249}, "undoped_seebeck_coefficient_by_axis_microvolt_per_K": {"best conducting": {"300 K": -418, "600 K": -249, "900 K": -200}, "second": {"300 K": -378, "600 K": -229, "900 K": -191}, "third": {"300 K": null, "600 K": -225, "900 K": -196}}, "undoped_conductivity_over_relaxation_time_1e18_per_ohm_m_s": {"300 K": 0.0025, "600 K": 0.23, "900 K": 1.3}, "undoped_conductivity_over_relaxation_time_by_axis_1e18_per_ohm_m_s": {"best conducting": {"300 K": 0.0039, "600 K": 0.36, "900 K": 2.0}, "second": {"300 K": 0.0022, "600 K": 0.21, "900 K": 1.2}, "third": {"300 K": null, "600 K": 0.13, "900 K": 0.75}}, "undoped_carriers_of_each_sign_per_cm3": {"300 K": 3.5e+16, "600 K": 3.5e+18, "900 K": 2.1e+19}, "fermi_level_above_the_conduction_band_bottom_eV": {"300 K": [-0.06, 0.01, 0.14, null], "600 K": [-0.1, -0.05, 0.12, null], "900 K": [-0.06, -0.04, 0.1, null]}, "conductivity_mass_in_electron_masses": {"300 K": [0.51, 0.51, 0.51, null], "600 K": [0.51, 0.51, 0.51, null], "900 K": [0.52, 0.52, 0.52, null]}, "seebeck_mass_in_electron_masses": {"300 K": [0.56, 0.56, 0.55, null], "600 K": [0.55, 0.55, 0.54, null], "900 K": [0.54, 0.54, 0.54, null]}, "highest_power_factor_over_relaxation_time_1e10_W_per_m_K2_s": {"300 K": 3.5, "600 K": 9.4, "900 K": 16}, "doping_at_that_power_factor_per_cm3": {"300 K": 4e+19, "600 K": 9e+19, "900 K": 2e+20}, "seebeck_coefficient_at_that_power_factor_microvolt_per_K": {"300 K": -133, "600 K": -136, "900 K": -133}, "gap_of_these_bands_eV": 0.36}, "ground_state": {"method": "r²SCAN", "program": "dft", "energy_above_hull_meV_per_atom": 0, "magnetic_order": "none"}, "notes_on_the_results": {"notes": ["The undoped crystal's own electrons and holes change the coefficient by 10 μV/K or more up to 10¹⁹ per cm³ at 600 K and up to 10¹⁹ at 900 K, and the second set's often at heavier doping and lower temperature too. Those values hang on the gap, and on giving electrons and holes the same relaxation time. r²SCAN usually makes a gap too narrow. HSE06 gives these bands a gap of 1.28 eV.", "The bands have a gap of 0.36 eV, against a gap of 0.37 eV without spin–orbit coupling.", "Within 0.3 eV of their bottom, the conduction bands have minima at Γ (one valley).", "The sums count the calculated bands' states within 1.2 eV of the band edges, with BoltzTraP2's limit on the Fermi function's argument (fd._FD_XMAX) set to 60. For the second set, our script finds the mean squared velocity at each energy in bins of 0.005 meV, on up to eight randomly shifted k-meshes.", "BoltzTraP2 interpolated the bands from 910 k-points that symmetry leaves distinct, and misses further points near the edges by about 1 meV. The crystal's lattice planes lie up to 9.3 Å apart, so each k-point near a band edge was put on a line of 12 across the zone, at right angles to those planes. As a check, the sums were repeated with lines of half as many, and with a Fourier series that is smoother from one line to the next, each time with other random shifts. That changes the given tables of Seebeck coefficients and conductivities by 5% or less, with a coefficient's size taken as at least 86 μV/K and at most 500. Any that it changes by over 5%, or doesn't give, is null, as is an axis's coefficient wherever its conductivity is. So is any mass or power factor that rests on one, or itself changes by over 10%, or whose best doping isn't settled.", "A Seebeck coefficient is also null where the Fermi level would lie over 0.5 eV beyond the gap, which wasn't calculated."]}, "run_times": {"this_property": ["r²SCAN+SOC single point with band energies, 3 runs (16 atoms, 100 k-points): from 28 s (bands at 57 k-points) to 68 s (bands at 191 k-points) on 16 vCPUs (AMD EPYC), summing to 2.1 min.", "r²SCAN+SOC single point with band energies, 4 runs (16 atoms, 100 k-points): from 80 s (bands at 162 k-points) to 3.1 min (bands at 163 k-points) on 16 vCPUs (Intel Xeon), summing to 7.8 min.", "BoltzTraP2, band interpolation and Boltzmann transport, 3 runs (16 atoms, 7 bands): from 11 s (589 irreducible k-points) to 14 s (910 irreducible k-points) on 4 vCPUs (Intel Xeon), summing to 38 s.", "BoltzTraP2, band interpolation and search for valleys (16 atoms, 7 bands, 265 irreducible k-points): 2 s on 4 vCPUs (AMD EPYC).", "Together these used 2.7 vCPU-hours."]}}